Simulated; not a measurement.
{"formula": "Hf3Pd12Au", "space_group": "P4/mmm", "property": "Bader charges", "method": {"name": "r²SCAN, with Bader's analysis of the density", "program": "our DFT code", "known_error": "In our tests on over 100 crystals, our DFT code's and VASP's mean charges of an element differed by 0.01 e in the median, and by about 0.3 e at most, in perchlorates, where our DFT code's match a calculation with all the electrons."}, "notes": ["Sites are numbered by element in the order of the structure's list, and are given only where an element's atoms differ by 0.05 e or more.", "A Bader charge is not an oxidation state: in a salt it's usually smaller, and in an alloy it also counts how the atoms share the space.", "Our own script averages the atoms' charges, and gives any maximum of the density on a bond between two like atoms of a non-metal or metalloid to those atoms.", "Electrons between the atoms, as in an electride, count as an atom's unless the density has a maximum there.", "The values leave out spin–orbit coupling."], "values": {"mean_charges_e": {"Hf": 1.85, "Pd": -0.44, "Au": -0.23}, "charges_of_unlike_sites_e": {"Pd1": -0.59, "Pd2": -0.01, "Pd3": -0.55, "Pd4": -0.58, "Pd5": -0.32}, "mean_basin_volumes_Å3": {"Hf": 12.3, "Pd": 16.4, "Au": 18.1}}, "structure": {"cell": {"a": 3.973, "c": 15.973}, "sites": [["Hf", "1a", 0, 0, 0], ["Hf", "2g", 0, 0, 0.2535], ["Pd", "1c", 0.5, 0.5, 0], ["Pd", "1d", 0.5, 0.5, 0.5], ["Pd", "2h", 0.5, 0.5, 0.2473], ["Pd", "4i", 0, 0.5, 0.1237], ["Pd", "4i", 0, 0.5, 0.3707], ["Au", "1b", 0, 0, 0.5]], "relaxed_in": "r²SCAN", "starting_structure": "a guess, made by putting other elements into another crystal's structure, and relaxing or resizing it with learned potentials"}, "ground_state": {"method": "r²SCAN", "program": "our DFT code", "energy_above_hull_meV_per_atom": 0, "magnetic_order": "none"}, "run_times": {"this_property": ["Our DFT code, r²SCAN single point with Bader charges (16 atoms, 864 k-points): 51 s on 16 vCPUs (Intel Xeon)."]}}